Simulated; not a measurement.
{"formula": "Ba2DyAg5S6", "space_group": "C2/m", "property": "effective masses", "method": {"name": "r²SCAN without spin–orbit coupling or phonons, as the bare bands' conductivity masses, averaged over each edge's carriers at 300 K", "program": "Our DFT code and BoltzTraP2 26.3.1", "known_error": "We have no test with 4f electrons in the core, and in our tests against HSE06 with spin–orbit coupling, r²SCAN's mean masses were 8% off for the electrons of 12 semiconductors and 13% off for the holes of nine, which were mostly too light."}, "notes": ["A carrier's mass is the harmonic mean over directions.", "The distance to the next band is the least at one k-point, among the states within 0.1 eV of the edge.", "Real 4f levels, which are left out, can lie within the gap, and then take the place of a band edge.", "Coordinates of k are in the reciprocal axes of the conventional cell.", "The remaining notes are on the crystal's structure and ground state.", "Dy is calculated as trivalent, with its 4f electrons held in the core, so their moment and levels are left out. Its PAW file is pslibrary's, regenerated with an added f projector that was set by agreement with VASP.", "r²SCAN puts Cu's and Ag's filled d levels too high, so such a compound's gap is typically 0.6 to 1.1 eV too narrow, and can close."], "values": {"electron_mass_mₑ": 0.56, "electron_masses_by_direction_mₑ": {"along b": 0.33, "at 14° from [10−1]": 0.57, "at 22° from the normal to the ab plane": 1.6}, "electron_density_of_states_mass_mₑ": 0.62, "effective_density_of_conduction_states_at_300_K_per_cm3": 1.2e+19, "conduction_bottom_at": "zone-boundary point k = (1, 0, −0.5)", "distance_to_the_next_conduction_band_eV": 0.66, "hole_mass_mₑ": 1.1, "hole_masses_by_direction_mₑ": {"along b": 0.6, "at 24° from [10−1]": 1.3, "at 11° from [101]": 2.5}, "hole_density_of_states_mass_mₑ": 1.1, "effective_density_of_valence_states_at_300_K_per_cm3": 3e+19, "valence_top_at": "Γ", "distance_to_the_next_valence_band_eV": 0.33}, "structure": {"cell": {"a": 13.952, "b": 4.179, "c": 11.209, "beta": 95.12}, "sites": [["Ag", "2a", 0, 0, 0], ["Ag", "4i", 0.0186, 0, 0.2526], ["Ag", "4i", 0.3558, 0, 0.0423], ["Ba", "4i", 0.2537, 0, 0.7035], ["Dy", "2d", 0, 0.5, 0.5], ["S", "4i", 0.1251, 0, 0.453], ["S", "4i", 0.1585, 0, 0.1008], ["S", "4i", 0.4126, 0, 0.2677]], "relaxed_in": "r²SCAN", "starting_structure": "a guess, made by putting other elements into another crystal's structure, and relaxing or resizing it with learned potentials"}, "ground_state": {"method": "r²SCAN", "program": "our DFT code", "energy_above_hull_meV_per_atom": 0, "magnetic_order_without_4f_moments": "none"}, "run_times": {"this_property": ["Our DFT code, r²SCAN single point with band energies, 5 runs (14 atoms, 36 k-points): from 10 s (bands at 50 k-points) to 32 s (bands at 320 k-points) on 16 vCPUs (Intel Xeon), summing to 99 s.", "Our DFT code, r²SCAN single point with band energies (14 atoms, 36 k-points, bands at 30 k-points): 35 s on 4 vCPUs (Intel Xeon).", "BoltzTraP2, band interpolation and Boltzmann transport (14 atoms, 4 bands, 510 irreducible k-points): 18 s on 4 vCPUs (AMD EPYC).", "Together these used 30 vCPU-minutes."]}}